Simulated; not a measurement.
{"formula": "La7AsN5", "space_group": "Cmcm", "property": "orbital make-up of the electronic states", "method": {"name": "r²SCAN, with Löwdin's projections of the states", "program": "our DFT code", "known_error": "In our tests on 61 crystals, our DFT code and VASP agreed within 0.05 eV on a centre and 1 point on a share nine times in ten, but another choice of orbitals often changes a share by 10 to 60% of itself, and typically moves a centre by 0.1 eV, or by 0.3 for an early metal's d and 0.7 for a metal's p."}, "notes": ["Our DFT code projects the states on free atoms' orbitals, made orthogonal by Löwdin's method, and our own script averages over energy, so counts and shares are approximate.", "A shell's centre is the mean energy of the middle 80% of its filled states, over all its element's atoms, and its marks are the means around their 10% and 90% points. Its count includes its share of the bonds, so a formally empty shell has one too.", "What a shell has below the lowest energy that is counted, as in the 2s bands of N, O and F, is left out, so its count can be short.", "Energies are from the Fermi level, and states are counted down to −12 eV, or −17 for As 4s. A shell may have gaps between its marks, so its centre is a mean and needn't be a level. Weight in a distant band can pull a mark far out, and the centre too.", "Densities of states are of both spins, and are converged to about 5%, except beside narrow peaks and in dips. Those at the Fermi level are averaged over about 0.1 eV, so beside a steep edge they take in its tail.", "The rest of the states lies in shells that aren't named, such as most elements' outer s, or in no orbital, as between the atoms. Most metals' empty p shells aren't projected on, so their neighbours' counts and shares take in part of that weight.", "The d shell of La is wide enough to take in part of the neighbours' states, so its weight in the filled states and at the Fermi level can be too high.", "The f shell of La is empty in the free atom, so its count is mixed in from other states, and its weight in the filled states and at the Fermi level depends much on the projection."], "values": {"filled_shells": {"La 5d": {"electrons_per_atom": 1.6, "centre_eV": -2.5, "lower_mark_eV": -3.8, "upper_mark_eV": -0.3}, "La 4f": {"electrons_per_atom": 0.2, "centre_eV": -2.41, "lower_mark_eV": -3.4, "upper_mark_eV": -0.6}, "As 4s": {"electrons_per_atom": 1.5, "centre_eV": -10.55, "lower_mark_eV": -10.6, "upper_mark_eV": -10.4}, "As 4p": {"electrons_per_atom": 3.8, "centre_eV": -2.64, "lower_mark_eV": -3.7, "upper_mark_eV": -1.6}, "N 2p": {"electrons_per_atom": 3.9, "centre_eV": -2.75, "lower_mark_eV": -3.6, "upper_mark_eV": -1.9}}, "states_at_the_fermi_level_per_eV_per_atom": 0.28, "mean_states_per_eV_per_atom_in_ranges_from_the_fermi_level": {"−1.5 to 0 eV": 0.17, "−0.3 to 0 eV": 0.33, "0 to 0.3 eV": 0.32, "0 to 1.5 eV": 0.56}, "shares_at_the_fermi_level_percent": {"La 5d": 80, "La 4f": 8, "N 2p": 4, "As 4p": 1, "the rest": 6}, "states_at_the_fermi_level_per_eV_per_atom_of_its_element": {"La 5d": 0.42, "La 4f": 0.045, "As 4s": 0.004, "As 4p": 0.04, "N 2p": 0.033}}, "structure": {"cell": {"a": 3.86, "b": 12.508, "c": 22.567}, "sites": [["La", "4c", 0, 0.4889, 0.25], ["La", "8f", 0, 0.0835, 0.6023], ["La", "8f", 0, 0.1813, 0.1636], ["La", "8f", 0, 0.3629, 0.5316], ["As", "4c", 0, 0.8036, 0.25], ["N", "4a", 0, 0, 0], ["N", "8f", 0, 0.2772, 0.0725], ["N", "8f", 0, 0.4466, 0.6419]], "relaxed_in": "r²SCAN", "starting_structure": "a guess, made by putting other elements into another crystal's structure, and relaxing or resizing it with learned potentials"}, "ground_state": {"method": "r²SCAN", "program": "our DFT code", "energy_above_hull_meV_per_atom": 9, "magnetic_order": "none"}, "notes_on_the_results": {"notes": ["Within 1.5 eV of the Fermi level the density of states, per eV and atom and averaged over about 0.1 eV, is highest (0.69) at +0.70 eV. Within 1.5 eV of the Fermi level it is lowest (0.023) at −1.05 eV."]}, "run_times": {"this_property": ["Our DFT code, r²SCAN single point with density of states (26 atoms, 300 k-points, 972-point k-mesh for the density of states): 3.2 min on 16 vCPUs (AMD EPYC)."]}}